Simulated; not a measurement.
{"property": "nucleation of a metal on a surface: a small cluster, flat against heaped", "metal": "Mo", "atoms": 3, "substrate": "TiN(111), with a full layer of O in the places of the next N", "series": ["Mo clusters on TiN(111), with a full layer of O in the places of the next N, by the number of atoms", "Clusters of 3 atoms on TiN(111), with a full layer of O in the places of the next N, by the metal", "Clusters of 3 Mo atoms, by the substrate"], "slab": "The slab was cut from the bulk crystal, with 7 atomic layers, of which 4 are Ti. The lowest 3 are held at the bulk's places. A held layer of O covers its back. Its cell has 108 atoms. The full, ordered layer is an idealised ending.", "method": "Plane-wave PAW DFT, with a dipole correction, a 3×3 k-mesh and 0.15 eV of Gaussian smearing, from which the energies are extrapolated to none. r²SCAN+rVV10 (cutoff 570 eV) chose the structures. RPBE (510 eV) and PBEsol (510 eV) relaxed those again wherever they give a value, with no wider search. All are on r²SCAN+rVV10's lattice. In the DFT code each final energy had a search for lower electronic states with collinear spins, which doesn't try every magnetic order. There is no spin–orbit, zero-point or thermal term, and no vibrations were calculated. The free atom is in each method's lowest state, which needn't be the real atom's.", "search": "The learned potentials PET-MAD-S v1.6.0 and PET-OMat-S v1.0.0 (with D3) and a third one relaxed 390 random, grown and altered starts, and any that split or came within 4.3 Å of its periodic image was dropped. r²SCAN+rVV10 at 450 eV on a 2×2 k-mesh shifted off Γ began to relax 16 of their low structures, and went on with 4, of which 2 had the full settings. A potential also chose some of the relaxations' steps, but every structure here ends on DFT's own forces (at most 0.06 eV/Å, or 0.08 in the other relaxed methods).", "definitions": "A cluster is heaped if an atom sits on top of others, or stands over 1.2 Å above one and clearly further from the slab, so an upright one counts. Any other is called flat, and can be tilted, puckered or even three-dimensional. Either may be a saddle. One under which a bond of the slab has parted counts apart, as reacted. Reactions, alloying and defects weren't searched for. But for their difference, the energies are of the lower of flat and heaped, and a positive binding is a gain.", "known_errors": "This method missed our own marks against measurements. In r²SCAN+rVV10, dimers' binding on metals had a median error of 47% (0.09 eV; always guessing the measured median gives 34%), too strong in 6 of 14, with the right sign in 10 of 11 changes over 0.1 eV. Lone atoms' binding, nearly all on metals, had a median error of 26% (0.53 eV; always guessing the measured median gives 15%), too strong in 21 of 26, with the right sign in 48 of 62 changes over 0.1 eV. Whether the flat cluster of six is the lower gave the observed wetting in 50 of 59 pairs, and wrongly said 'wets' in 9 and 'does not wet' in 0, while guessing that metals alone are wetted gets 50. No nitride, silica or passivated face was among these. A search of twice the effort from another seed, on 25 random pairs of this sort, ended over 0.1 eV lower for 8 of 129 structures and as much higher for 1 (by at most 1.2 eV, or 11% of that one's binding against free atoms). It found 6 forms that the first hadn't, and missed 3. With a denser mesh (and a metal one layer thicker) or a wider sheet, the binding per atom of 12 clusters of four against free atoms moved by at most 0.09 eV (2%). Heaped less flat moved by at most 0.11 eV (10% of its mean size), but for one case whose new search missed the lowest heap, by 2.0 eV.", "energies_eV": {"heaped less flat, for the whole cluster (positive if flat is lower)": {"r²SCAN+rVV10": 0.15, "RPBE": 0.07, "PBEsol": -0.01}, "binding per atom, against lone adatoms": {"r²SCAN+rVV10": 0.4, "RPBE": 0.52, "PBEsol": 0.16}, "binding of the last atom, against a lone adatom": {"r²SCAN+rVV10": 0.9, "RPBE": 1.3, "PBEsol": 0.92}, "energy per atom over the bulk metal": {"r²SCAN+rVV10": 2.94, "RPBE": 2.62, "PBEsol": 2.97}, "binding per atom, against free atoms": {"r²SCAN+rVV10": 3.05, "RPBE": 3.03, "PBEsol": 4.15}}, "agreement_on_the_sign": {"heaped less flat, for the whole cluster (positive if flat is lower)": "too close to tell, as a value is within 0.05 eV of zero", "binding per atom, against lone adatoms": "all 3 methods agree"}, "structures_in_r²SCAN+rVV10": {"surface_cell_ang": [[10.35, 0.0], [-5.17, 8.96]], "flat": {"shape": "planar", "raised_atoms": 0, "distances_between_neighbours_ang": [2.23, 2.23, 2.24], "each_atom's_nearest_in_the_slab_ang": ["O 2.06", "O 2.06", "O 2.06"], "heights_over_the_clean_slab's_highest_atom_but_H_ang": [2.11, 2.12, 2.11], "largest_move_of_a_slab_atom_but_H_ang": 0.11, "bader_charge_e": 1.64, "atoms'_Hirshfeld_moments_muB": [0.7, 0.0, -0.7], "moment_of_the_cell_muB": 0.0, "work_function_eV": 4.29, "binding_within_the_cluster_lifted_off_and_frozen_eV": 3.87, "binding_of_that_frozen_cluster_to_the_slab_eV": 5.28, "distance_to_its_periodic_image_ang": 8.5, "atoms_from_its_middle_ang": ["Mo 0.64 -1.12 0.00", "Mo -1.29 0.00 0.01", "Mo 0.64 1.12 0.00"], "nearest_slab_atoms_ang": ["O -1.69 0.00 -2.02", "O 0.94 -1.52 -2.01", "O 0.94 1.51 -2.01"]}, "heaped": {"shape": "planar", "raised_atoms": 1, "distances_between_neighbours_ang": [2.2, 2.21, 2.22], "each_atom's_nearest_in_the_slab_ang": ["O 2.14, O 2.33", "O 2.13, O 2.32", "O 3.62"], "heights_over_the_clean_slab's_highest_atom_but_H_ang": [1.72, 1.7, 3.37], "largest_move_of_a_slab_atom_but_H_ang": 0.13, "bader_charge_e": 1.6, "atoms'_Hirshfeld_moments_muB": [-0.2, 0.2, 0.0], "moment_of_the_cell_muB": 0.0, "work_function_eV": 4.2, "binding_within_the_cluster_lifted_off_and_frozen_eV": 3.88, "binding_of_that_frozen_cluster_to_the_slab_eV": 5.11, "distance_to_its_periodic_image_ang": 8.5, "atoms_from_its_middle_ang": ["Mo 0.30 -1.11 -0.54", "Mo 0.32 1.11 -0.56", "Mo -0.63 0.01 1.10"], "nearest_slab_atoms_ang": ["O -1.03 1.52 -2.16", "O -1.03 -1.54 -2.16", "O 1.55 -0.01 -2.18", "O 1.49 2.89 -2.16", "O 1.50 -2.93 -2.17", "Ti -0.20 -0.01 -3.31", "Ti -0.20 3.02 -3.25", "Ti -0.20 -3.05 -3.25"]}}, "lone_adatom": {"binding_against_the_free_atom_eV": {"r²SCAN+rVV10": 2.65, "RPBE": 2.51, "PBEsol": 3.99}, "in_r²SCAN+rVV10": {"each_atom's_nearest_in_the_slab_ang": ["O 1.98, O 1.98, O 1.98"], "heights_over_the_clean_slab's_highest_atom_but_H_ang": [0.93], "largest_move_of_a_slab_atom_but_H_ang": 0.23, "bader_charge_e": 1.15, "atoms'_Hirshfeld_moments_muB": [0.0], "moment_of_the_cell_muB": 0.0, "work_function_eV": 4.38}}, "free_atom's_unpaired_electrons": {"r²SCAN+rVV10": 6.0, "RPBE": 6.0, "PBEsol": 6.0}, "bulk_metal_cohesive_energy_eV": {"r²SCAN+rVV10": 5.99, "RPBE": 5.65, "PBEsol": 7.12}, "clean_slab_in_r²SCAN+rVV10": {"work_function_eV": 5.64}, "other_runs": "Those of the lone adatom, the clean slab and the other references are in this pair's record of two atoms, and each smaller cluster's in its own.", "run_times": ["relaxations with a learned potential, and not DFT, 4 runs (111 atoms): 1 to 8 s each on one shared H100.", "search for a cluster's structures on the learned potential PET-MAD-S v1.6.0 (111 atoms): 450 s on 8 vCPUs (AMD EPYC).", "search for a cluster's structures on the learned potential PET-OMat-S v1.0.0 (111 atoms): 346 s on 8 vCPUs (AMD EPYC).", "r²SCAN+rVV10 points of a first look at a cluster, in the DFT code, 9 runs (111 atoms): 162 to 445 s each on 16 vCPUs (AMD EPYC, Intel Xeon).", "r²SCAN+rVV10 points of a first look at a cluster (first steps chosen on PET-OMat-S v1.0.0, corrected to them), in the DFT code (111 atoms): 183 s on 16 vCPUs (AMD EPYC).", "r²SCAN+rVV10 points of a first look at a cluster (first steps chosen on PET-MAD-S v1.6.0, corrected to them), in the DFT code, 6 runs (111 atoms): 202 to 623 s each on 16 vCPUs (AMD EPYC, Intel Xeon).", "r²SCAN+rVV10 points that relax a cluster (first steps chosen on PET-MAD-S v1.6.0, corrected to them), in the DFT code, 2 runs (111 atoms): 632 to 660 s each on 16 vCPUs (AMD EPYC).", "r²SCAN+rVV10 points that relax a cluster, with the search for lower states (first steps chosen on PET-MAD-S v1.6.0, corrected to them), in the DFT code, 2 runs (111 atoms): 902 to 1,161 s each on 32 vCPUs (AMD EPYC).", "RPBE points that relax a cluster, with the search for lower states (first steps chosen on PET-MAD-S v1.6.0, corrected to them), in the DFT code, 2 runs (111 atoms): 355 to 359 s each on 32 vCPUs (AMD EPYC).", "PBEsol points that relax a cluster, with the search for lower states (first steps chosen on PET-MAD-S v1.6.0, corrected to them), in the DFT code, 2 runs (111 atoms): 442 to 752 s each on 32 vCPUs (Intel Xeon).", "r²SCAN+rVV10 single points of a cluster lifted off its slab, with the search for lower states, in the DFT code, 2 runs (3 atoms): 376 to 447 s each on 8 vCPUs (AMD EPYC)."]}